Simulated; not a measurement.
{"subject": "Diffusion of B as an interstitial, or on a site beside an interstitial Si atom, at charge 0, along the Σ5 (310)[001] symmetric tilt boundary of Si (diamond)", "series": ["Interstitials diffusing along the Σ5 (310)[001] symmetric tilt boundary of Si (diamond), in which the moving element or its charge changes", "Diffusion of B as an interstitial, or on a site beside an interstitial Si atom, at charge 0, along grain boundaries of Si (diamond), in which the boundary changes"], "method": "Plane-wave PAW r²SCAN, at a cutoff of 300 eV, with no spin–orbit coupling, zero-point energy, tunnelling or entropy. The periodic cell has 144 sites and one defect, 10.2 Å from its images. Its size is fixed, as are the atoms at its second boundary, 15.6 Å away. The perfect crystal's cell has 216 sites, and meshes that are about as dense. A learned potential proposed the defect's forms and the hops between them, some of several atoms at once, within about 4.5 Å of the boundary. An optimiser of ours then relaxed on r²SCAN's forces the forms that might be lowest, and the forms and saddles of the lowest routes, aiming at 0.03 eV/Å, on 6 k-points and with a Gaussian smearing of 0.01 eV. Hops in which atoms pass from site to site in a ring round the cell were left out. Each relaxed hop was traced from end to end, in steps that move no atom by more than about 0.7 Å, so a short one may have no points but its ends and its top. No frequencies were calculated. Each energy is a single point on 6 k-points, with a search for lower electronic states, extrapolated from a smearing of 0.01 eV. In the hybrids that search is the program's lighter one. The other methods are such single points on r²SCAN's deciding structures, on 6 k-points, scaled to their own volume of Si: HSE06 (300 eV, lengths × 0.999), DD-PBE0 (300 eV, lengths × 1.0024) and PBEsol (300 eV, lengths × 0.9978). Lengths, charges and moments are r²SCAN's. DD-PBE0 is a dielectric-dependent hybrid, whose share of exact exchange, 0.085, is one over r²SCAN's electronic permittivity of the host. Levels are means over the k-points, counted from the perfect crystal's valence edge. One with little share near the defect is the host's. A route is a chain of hops that carries B on without end, at least partly along the named direction, and its migration barrier is its highest point over that defect's lowest form. A guest and its vacancy or extra atom travel together, within about half the cell's width, so routes on which they part are left out. Each migration barrier counts from the lowest state in its own cell, so where the boundary binds the mover it can have a higher one than the crystal and still carry more.", "known_errors": "In random cases with a gap, a second search, twice as hard and on another potential, changed the easiest direction's value by 0.14 eV on average (10% of the mean value), and by over 0.1 eV in 2 of 12, and the other direction's by 0.05 eV on average (3% of the mean value), and by over 0.1 eV in 1 of 10. In tests, mostly of metals' grain boundaries, a new search in a cell of about twice the area changed the easiest direction's value by 0.15 eV on average (8% of the mean value), and by over 0.1 eV in 7 of 12, and the other direction's by 0.13 eV on average (6% of the mean value), and by over 0.1 eV in 3 of 11. One ordered boundary or interface at 0 K isn't a real one, which is more disordered and has many routes.", "lab_check": "Too few measurements could be compared to pass or fail our migration barriers in semiconductors. The mean error of r²SCAN was 1.39 eV for 5 activation energies of guests in polycrystalline Si, two of them of one guest (51% of their size, with 4 of ours too low). A dopant's measured one includes the cost of forming the defect that carries it, which a migration barrier doesn't. Counted instead from the dopant on its site, as we did only afterwards, As's two values are 30 and 33% too low.", "clean_boundary": {"method": "r²SCAN", "crystal": "diamond", "sigma": 5, "disorientation_deg": 36.87, "energy_J_m2": 0.403, "excess_volume_A": 0.14, "work_of_separation_J_m2": 2.89, "roomiest_hole_radius_A": 2.53, "roomiest_hole_radius_in_the_bulk_A": 2.36, "repeat_in_coincidence_cells": 1, "found_by": "A search of 964 trials on interatomic potentials, ranked by the learned PET-MAD, varied the grains' slide, the boundary's number of atoms and its repeat, at the crystal's composition. r²SCAN relaxed the lowest candidates, and this is the lowest of those that ended soundly, or the simplest that ties with it."}, "gap_of_the_perfect_crystal_eV": {"r²SCAN": 0.77, "HSE06": 1.13, "DD-PBE0": 0.99, "PBEsol": 0.47}, "doubts": ["Some of these results are doubtful; see the notes after them."], "in_the_perfect_crystal": [{"defect": "B as an interstitial, or on a site beside an interstitial Si atom", "searched": {"PET-MAD": {"starts": 104, "forms": 9, "paths": 348}, "r²SCAN": {"forms": 4, "paths": 3, "further_tops_looked_at": 17}}, "forms": [{"form": "A", "B": {"neighbours_A": {"Si": [2.02, 2.09, 2.24, 2.25, 2.25]}, "next_atom_beyond_those_A": 3.74, "Voronoi_volume_A3": 14.6, "from_the_nearest_Si_site_A": 0.06, "Bader_charge_e": -1.57, "moment_muB": 0.0}, "Si_atom_farthest_off_a_site": {"neighbours_A": {"B": [2.02]}, "next_atom_beyond_those_A": 2.5, "Voronoi_volume_A3": 14.7, "from_the_nearest_Si_site_A": 1.96}, "B_to_that_A": 2.02, "host_atoms_well_off_their_sites": 1, "levels": {"r²SCAN": {"highest_filled": {"eV": 0.93, "share_near_the_defect": 0.15}, "lowest_empty": {"eV": 1.0, "share_near_the_defect": 0.19}}, "HSE06": {"highest_filled": {"eV": 1.29, "share_near_the_defect": 0.16}, "lowest_empty": {"eV": 1.36, "share_near_the_defect": 0.18}}}, "over_the_lowest_form_eV": {"r²SCAN": 0.0}}, {"form": "B", "B": {"neighbours_A": {"Si": [1.85, 1.94, 1.94]}, "next_atom_beyond_those_A": 3.24, "Voronoi_volume_A3": 16.5, "from_the_nearest_Si_site_A": 1.16, "Bader_charge_e": -2.13, "moment_muB": 0.32}, "levels": {"r²SCAN": {"highest_filled": {"eV": 0.52, "share_near_the_defect": 0.42}, "lowest_empty": {"eV": 0.77, "share_near_the_defect": 0.3}, "cell_moment_muB": 1.0}}, "over_the_lowest_form_eV": {"r²SCAN": 0.09}}, {"form": "C", "B": {"neighbours_A": {"Si": [2.19, 2.19, 2.19, 2.31, 2.31, 2.31]}, "next_atom_beyond_those_A": 3.33, "Voronoi_volume_A3": 14.3, "from_the_nearest_Si_site_A": 2.23, "Bader_charge_e": -0.76, "moment_muB": 0.28}, "levels": {"r²SCAN": {"highest_filled": {"eV": 0.09, "share_near_the_defect": 0.41}, "lowest_empty": {"eV": 0.71, "share_near_the_defect": 0.33}, "cell_moment_muB": 1.0}}, "over_the_lowest_form_eV": {"r²SCAN": 0.19}}], "main_hops": [{"hop": 1, "between_forms": ["B", "A"], "atoms_that_move_A": [["Si", 1.66], ["B", 1.13]], "B_at_the_top": {"neighbours_A": {"Si": [1.92, 1.97, 2.04]}, "next_atom_beyond_those_A": 2.77, "Voronoi_volume_A3": 17.5, "Bader_charge_e": -1.81, "moment_muB": 0.12}, "levels": {"r²SCAN": {"highest_filled": {"eV": 0.24, "share_near_the_defect": 0.54}, "lowest_empty": {"eV": 0.6, "share_near_the_defect": 0.49}, "cell_moment_muB": 1.0}}, "top_over_its_two_ends_eV": {"r²SCAN": [0.11, 0.2]}, "top_over_the_lowest_form_eV": {"r²SCAN": 0.2}}, {"hop": 2, "between_forms": ["B", "C"], "atoms_that_move_A": [["B", 1.37]], "B_at_the_top": {"neighbours_A": {"Si": [1.98, 2.01, 2.01]}, "next_atom_beyond_those_A": 2.58, "Voronoi_volume_A3": 14.7, "moment_muB": 0.3}, "levels": {"r²SCAN": {"highest_filled": {"eV": 0.08, "share_near_the_defect": 0.49}, "lowest_empty": {"eV": 0.77, "share_near_the_defect": 0.31}, "cell_moment_muB": 1.0}, "HSE06": {"highest_filled": {"eV": 0.22, "share_near_the_defect": 0.51}, "lowest_empty": {"eV": 1.11, "share_near_the_defect": 0.33}, "cell_moment_muB": 1.0}}, "top_over_its_two_ends_eV": {"r²SCAN": [0.18, 0.08]}, "top_over_the_lowest_form_eV": {"r²SCAN": 0.27}}], "lowest_route_in_any_direction": {"hops_in_a_repeat": 4, "repeat_A": 3.85, "highest_hop": 2, "migration_barrier_eV": {"r²SCAN": 0.27, "HSE06": 0.32, "DD-PBE0": 0.39, "PBEsol": 0.73}}}], "at_the_boundary": [{"defect": "B as an interstitial, or on a site beside an interstitial Si atom", "searched": {"PET-MAD": {"starts": 206, "forms": 134, "paths": 523}, "r²SCAN": {"forms": 20, "paths": 21, "further_tops_looked_at": 47}}, "forms": [{"form": "A", "B": {"height_A": 0.09, "neighbours_A": {"Si": [1.93, 1.98, 1.99]}, "next_atom_beyond_those_A": 2.84, "Voronoi_volume_A3": 18.1, "from_the_nearest_Si_site_A": 0.93, "moment_muB": 0.07}, "Si_atom_farthest_off_a_site": {"height_A": 1.28, "neighbours_A": {"B": [1.93], "Si": [2.31, 2.4, 2.61, 2.65]}, "next_atom_beyond_those_A": 3.56, "Voronoi_volume_A3": 18.9, "from_the_nearest_Si_site_A": 1.14}, "B_to_that_A": 1.93, "host_atoms_well_off_their_sites": 1, "levels": {"r²SCAN": {"highest_filled": {"eV": 0.3, "share_near_the_defect": 0.45}, "lowest_empty": {"eV": 0.65, "share_near_the_defect": 0.43}, "cell_moment_muB": 1.0}, "HSE06": {"highest_filled": {"eV": 0.41, "share_near_the_defect": 0.46}, "lowest_empty": {"eV": 0.99, "share_near_the_defect": 0.44}, "cell_moment_muB": 1.0}}, "over_the_lowest_form_eV": {"r²SCAN": 0.0}}, {"form": "B", "B": {"height_A": 1.19, "neighbours_A": {"Si": [1.99, 2.0, 2.11, 2.12]}, "next_atom_beyond_those_A": 3.31, "Voronoi_volume_A3": 16.0, "from_the_nearest_Si_site_A": 0.74, "Bader_charge_e": -2.01, "moment_muB": 0.26}, "Si_atom_farthest_off_a_site": {"height_A": 0.14, "neighbours_A": {"B": [1.99], "Si": [2.35, 2.53, 2.58]}, "next_atom_beyond_those_A": 3.03, "Voronoi_volume_A3": 18.8, "from_the_nearest_Si_site_A": 1.4}, "B_to_that_A": 1.99, "host_atoms_well_off_their_sites": 1, "levels": {"r²SCAN": {"highest_filled": {"eV": 0.16, "share_near_the_defect": 0.5}, "lowest_empty": {"eV": 0.68, "share_near_the_defect": 0.5}, "cell_moment_muB": 1.0}, "HSE06": {"highest_filled": {"eV": 0.23, "share_near_the_defect": 0.51}, "lowest_empty": {"eV": 1.01, "share_near_the_defect": 0.51}, "cell_moment_muB": 1.0}}, "over_the_lowest_form_eV": {"r²SCAN": 0.02}}, {"form": "C", "B": {"height_A": 0.53, "neighbours_A": {"Si": [1.91, 1.95, 2.03, 2.09]}, "next_atom_beyond_those_A": 3.36, "Voronoi_volume_A3": 14.3, "from_the_nearest_Si_site_A": 1.52, "moment_muB": 0.05}, "host_atoms_well_off_their_sites": 1, "levels": {"r²SCAN": {"highest_filled": {"eV": 0.16, "share_near_the_defect": 0.43}, "lowest_empty": {"eV": 0.76, "share_near_the_defect": 0.38}, "cell_moment_muB": 1.0}}, "over_the_lowest_form_eV": {"r²SCAN": 0.23}}, {"form": "D", "B": {"height_A": 1.11, "neighbours_A": {"Si": [1.96, 1.97, 2.06, 2.17]}, "next_atom_beyond_those_A": 2.97, "Voronoi_volume_A3": 15.7, "from_the_nearest_Si_site_A": 1.38, "moment_muB": 0.33}, "host_atoms_well_off_their_sites": 1, "levels": {"r²SCAN": {"highest_filled": {"eV": 0.25, "share_near_the_defect": 0.45}, "lowest_empty": {"eV": 0.97, "share_near_the_defect": 0.29}, "cell_moment_muB": 1.0}}, "over_the_lowest_form_eV": {"r²SCAN": 0.39}}, {"form": "E", "B": {"height_A": 1.91, "neighbours_A": {"Si": [1.87, 1.95, 1.96]}, "next_atom_beyond_those_A": 3.15, "Voronoi_volume_A3": 17.2, "from_the_nearest_Si_site_A": 0.94, "moment_muB": 0.07}, "Si_atom_farthest_off_a_site": {"height_A": 2.15, "neighbours_A": {"B": [1.87], "Si": [2.27, 2.3]}, "next_atom_beyond_those_A": 2.96, "Voronoi_volume_A3": 18.8, "from_the_nearest_Si_site_A": 1.05}, "B_to_that_A": 1.87, "host_atoms_well_off_their_sites": 1, "levels": {"r²SCAN": {"highest_filled": {"eV": 0.21, "share_near_the_defect": 0.52}, "lowest_empty": {"eV": 0.84, "share_near_the_defect": 0.43}, "cell_moment_muB": 1.0}}, "over_the_lowest_form_eV": {"r²SCAN": 0.51}}, {"form": "F", "B": {"height_A": 1.9, "neighbours_A": {"Si": [1.96, 2.0, 2.02, 2.12, 2.2]}, "next_atom_beyond_those_A": 3.49, "Voronoi_volume_A3": 13.9, "from_the_nearest_Si_site_A": 1.72, "moment_muB": 0.02}, "levels": {"r²SCAN": {"highest_filled": {"eV": 0.93, "share_near_the_defect": 0.28}, "lowest_empty": {"eV": 1.06, "share_near_the_defect": 0.24}, "cell_moment_muB": 0.33}}, "over_the_lowest_form_eV": {"r²SCAN": 0.53}}], "main_hops": [{"hop": 1, "between_forms": ["one that isn't listed", "one that isn't listed"], "atoms_that_move_A": [["Si", 0.93]], "Si_at_the_top": {"height_A": 1.17, "neighbours_A": {"B": [1.98], "Si": [2.34, 2.52, 2.54, 2.56, 2.56]}, "next_atom_beyond_those_A": 2.95, "Voronoi_volume_A3": 16.1, "Bader_charge_e": 0.53, "moment_muB": 0.03}, "levels": {"r²SCAN": {"highest_filled": {"eV": 1.0, "share_near_the_defect": 0.35}, "lowest_empty": {"eV": 1.04, "share_near_the_defect": 0.3}, "cell_moment_muB": 0.33}}, "top_over_the_lowest_form_eV": {"r²SCAN": 0.75}}, {"hop": 2, "between_forms": ["one that isn't listed", "one that isn't listed"], "atoms_that_move_A": [["Si", 2.45]], "Si_at_the_top": {"height_A": 0.62, "neighbours_A": {"B": [1.91], "Si": [2.24, 2.45, 2.5, 2.67]}, "next_atom_beyond_those_A": 2.95, "Voronoi_volume_A3": 19.3, "moment_muB": 0.3}, "levels": {"r²SCAN": {"highest_filled": {"eV": 0.27, "share_near_the_defect": 0.57}, "lowest_empty": {"eV": 0.81, "share_near_the_defect": 0.49}, "cell_moment_muB": 1.0}}, "top_over_the_lowest_form_eV": {"r²SCAN": 0.76}}, {"hop": 3, "between_forms": ["A", "B"], "atoms_that_move_A": [["Si", 2.08], ["B", 1.56]], "B_at_the_top": {"height_A": 0.58, "neighbours_A": {"Si": [1.97, 2.03, 2.1, 2.14]}, "next_atom_beyond_those_A": 3.23, "Voronoi_volume_A3": 15.2, "moment_muB": 0.22}, "levels": {"r²SCAN": {"highest_filled": {"eV": 0.01, "share_near_the_defect": 0.51}, "lowest_empty": {"eV": 0.48, "share_near_the_defect": 0.55}, "cell_moment_muB": 1.0}, "HSE06": {"highest_filled": {"eV": 0.06, "share_near_the_defect": 0.52}, "lowest_empty": {"eV": 0.79, "share_near_the_defect": 0.57}, "cell_moment_muB": 1.0}}, "top_over_its_two_ends_eV": {"r²SCAN": [0.77, 0.75]}, "top_over_the_lowest_form_eV": {"r²SCAN": 0.77}}, {"hop": 4, "between_forms": ["E", "F"], "atoms_that_move_A": [["B", 1.22], ["Si", 0.91]], "B_at_the_top": {"height_A": 1.83, "neighbours_A": {"Si": [1.87, 1.93, 1.98]}, "next_atom_beyond_those_A": 2.35, "Voronoi_volume_A3": 14.7, "moment_muB": 0.21}, "levels": {"r²SCAN": {"highest_filled": {"eV": 0.33, "share_near_the_defect": 0.55}, "lowest_empty": {"eV": 0.81, "share_near_the_defect": 0.49}, "cell_moment_muB": 1.0}, "HSE06": {"highest_filled": {"eV": 0.48, "share_near_the_defect": 0.56}, "lowest_empty": {"eV": 1.16, "share_near_the_defect": 0.49}, "cell_moment_muB": 1.0}}, "top_over_its_two_ends_eV": {"r²SCAN": [0.26, 0.24]}, "top_over_the_lowest_form_eV": {"r²SCAN": 0.77}}, {"hop": 5, "between_forms": ["D", "C"], "atoms_that_move_A": [["B", 2.52], ["Si", 0.85]], "B_at_the_top": {"height_A": 0.18, "neighbours_A": {"Si": [1.89, 1.92, 2.04, 2.28]}, "next_atom_beyond_those_A": 3.15, "Voronoi_volume_A3": 15.1, "moment_muB": 0.15}, "levels": {"r²SCAN": {"highest_filled": {"eV": 0.26, "share_near_the_defect": 0.54}, "lowest_empty": {"eV": 0.66, "share_near_the_defect": 0.5}, "cell_moment_muB": 1.0}, "HSE06": {"highest_filled": {"eV": 0.43, "share_near_the_defect": 0.55}, "lowest_empty": {"eV": 1.0, "share_near_the_defect": 0.5}, "cell_moment_muB": 1.0}}, "top_over_its_two_ends_eV": {"r²SCAN": [0.53, 0.69]}, "top_over_the_lowest_form_eV": {"r²SCAN": 0.92}}], "lowest_route_along_[001]": {"hops_in_a_repeat": 10, "repeat_A": {"[001]": 5.44, "[1-30]": 0.0}, "highest_hop": 4, "migration_barrier_eV": {"r²SCAN": 0.77, "HSE06": 0.84, "DD-PBE0": 0.8, "PBEsol": 0.9}}, "lowest_route_along_[1-30]": {"hops_in_a_repeat": 10, "repeat_A": {"[001]": 0.0, "[1-30]": 8.61}, "highest_hop": 5, "migration_barrier_eV": {"r²SCAN": 0.92, "HSE06": 1.01, "DD-PBE0": 0.95, "PBEsol": 1.01}}}], "result": {"in the perfect crystal": {"migration_barrier_eV": {"r²SCAN": 0.27, "HSE06": 0.32, "DD-PBE0": 0.39, "PBEsol": 0.73}}, "along [001]": {"migration_barrier_eV": {"r²SCAN": 0.77, "HSE06": 0.84, "DD-PBE0": 0.8, "PBEsol": 0.9}}, "along [1-30]": {"migration_barrier_eV": {"r²SCAN": 0.92, "HSE06": 1.01, "DD-PBE0": 0.95, "PBEsol": 1.01}}, "segregation_energy_eV_negative_if_bound": {"r²SCAN": -1.05, "HSE06": -1.13, "DD-PBE0": -0.96, "PBEsol": -0.55}, "easiest_top_over_the_lowest_state_in_the_perfect_crystal_eV": {"r²SCAN": -0.27, "HSE06": -0.28, "DD-PBE0": -0.16, "PBEsol": 0.34}, "easiest_direction_less_the_perfect_crystal_eV": {"r²SCAN": 0.51, "HSE06": 0.53, "DD-PBE0": 0.41, "PBEsol": 0.17}, "agreement": "The methods agree on the sign. In r²SCAN, HSE06, DD-PBE0 and PBEsol the migration barrier is higher along the boundary. They span 0.36 eV, or 68% of the largest.", "with_the_segregation_energy_counted": {"about": "That difference plus the segregation energy is the change in the activation energy of the flux that this defect carries, while it's dilute and in equilibrium with the perfect crystal. A strongly bound one soon fills its sites, and then gains less. Another defect may carry more.", "easiest_direction_less_the_perfect_crystal_eV": {"r²SCAN": -0.54, "HSE06": -0.6, "DD-PBE0": -0.55, "PBEsol": -0.38}, "agreement": "The methods agree on the sign. In r²SCAN, HSE06, DD-PBE0 and PBEsol that flux has a lower activation energy along the boundary. They span 0.22 eV, or 37% of the largest."}, "log10_rates": {"about": "The common logarithm of (kT/h) exp(−E/kT), per second, with that migration barrier as E. The prefactor is assumed, and entropies and correlation are left out, so it may be off by a few powers of ten. It's for a defect that is already there.", "at_400_C": {"easiest direction": {"r²SCAN": 7.4, "HSE06": 6.9, "DD-PBE0": 7.2, "PBEsol": 6.4, "spread": 1.0}, "perfect crystal": {"r²SCAN": 11.1, "HSE06": 10.8, "DD-PBE0": 10.2, "PBEsol": 7.7, "spread": 3.4}}, "at_1000_C": {"easiest direction": {"r²SCAN": 10.4, "HSE06": 10.1, "DD-PBE0": 10.3, "PBEsol": 9.9, "spread": 0.5}, "perfect crystal": {"r²SCAN": 12.4, "HSE06": 12.2, "DD-PBE0": 11.9, "PBEsol": 10.5, "spread": 1.9}}}}, "structures": {"of": "B as an interstitial, or on a site beside an interstitial Si atom, at the boundary, relaxed in r²SCAN", "cell_A": [[5.4442, 8.6081, 0.0], [-5.4442, 8.6081, 0.0], [0.0, 0.0, 31.271]], "boundary_at_z_A": 15.64, "symbols": "Si Si Si Si Si Si Si Si Si Si Si Si Si Si Si Si Si Si Si Si Si Si Si Si Si Si Si Si Si Si Si Si Si Si Si Si Si Si Si Si Si Si Si Si Si Si Si Si Si Si Si Si Si Si Si Si Si Si Si Si Si Si Si Si Si Si Si Si Si Si Si Si Si Si Si Si Si Si Si Si Si Si Si Si Si Si Si Si Si Si Si Si Si Si Si Si Si Si Si Si Si Si Si Si Si Si Si Si Si Si Si Si Si Si Si Si Si Si Si Si Si Si Si Si Si Si Si Si Si Si Si Si Si Si Si Si Si Si Si Si Si Si Si Si B", "lowest_form_A": [[4.72, 3.43, 0.38], [2.91, 1.88, 0.91], [3.71, 5.47, 0.99], [5.14, 7.25, 1.69], [1.07, 3.03, 1.89], [4.37, 7.33, 29.38], [0.31, 2.94, 29.58], [1.74, 1.17, 30.28], [2.53, 6.18, 30.36], [0.73, 7.73, 30.89], [4.72, 12.04, 0.38], [2.91, 10.48, 0.91], [3.71, 14.08, 0.99], [5.14, 15.86, 1.69], [1.07, 11.63, 1.89], [4.37, 15.94, 29.38], [0.31, 11.55, 29.58], [1.74, 9.77, 30.28], [2.53, 14.79, 30.36], [0.73, 16.34, 30.89], [3.83, 0.44, 2.56], [2.34, 4.79, 2.74], [1.03, 6.54, 3.51], [5.18, 2.1, 3.57], [2.43, 8.26, 4.29], [3.79, 3.88, 4.36], [5.12, 5.64, 5.21], [1.1, 1.32, 5.29], [3.77, 7.39, 6.03], [2.43, 3.07, 6.11], [1.06, 4.81, 6.92], [5.14, 0.46, 6.96], [2.4, 6.56, 7.75], [3.8, 2.21, 7.82], [5.15, 3.96, 8.65], [1.04, 8.24, 8.7], [2.43, 1.35, 9.52], [3.78, 5.71, 9.45], [1.08, 3.1, 10.34], [5.12, 7.39, 10.42], [3.78, 0.55, 11.27], [2.42, 4.86, 11.14], [5.18, 2.28, 12.07], [1.01, 6.46, 12.11], [2.31, 8.21, 12.92], [3.88, 4.12, 12.8], [1.01, 1.45, 13.78], [5.17, 5.76, 13.92], [3.7, 7.48, 14.65], [2.36, 3.35, 14.36], [4.72, 0.86, 15.42], [0.9, 4.94, 15.9], [2.58, 6.62, 16.52], [1.83, 2.77, 16.85], [0.22, 1.19, 17.44], [4.41, 5.5, 17.52], [1.67, 8.05, 18.22], [3.16, 3.76, 18.46], [4.47, 1.99, 19.2], [0.27, 6.41, 19.18], [3.02, 0.31, 19.97], [1.67, 4.68, 20.04], [0.32, 2.92, 20.88], [4.37, 7.24, 20.96], [1.69, 1.21, 21.73], [3.01, 5.51, 21.78], [4.4, 3.79, 22.6], [0.28, 8.12, 22.62], [3.03, 2.09, 23.47], [1.64, 6.39, 23.48], [0.29, 4.65, 24.32], [4.39, 0.39, 24.35], [3.01, 7.28, 25.17], [1.68, 2.97, 25.21], [4.36, 5.55, 25.99], [0.32, 1.26, 26.07], [1.66, 8.12, 26.91], [3.01, 3.89, 26.96], [0.26, 6.37, 27.71], [4.43, 2.2, 27.76], [3.1, 0.46, 28.53], [1.62, 4.72, 28.72], [3.83, 9.05, 2.55], [2.34, 13.4, 2.74], [1.03, 15.15, 3.51], [5.18, 10.71, 3.57], [2.43, 16.85, 4.32], [3.79, 12.48, 4.36], [5.12, 14.25, 5.21], [1.09, 9.93, 5.28], [3.76, 15.97, 6.07], [2.44, 11.67, 6.1], [1.06, 13.4, 6.92], [5.15, 9.07, 6.96], [2.4, 15.12, 7.82], [3.8, 10.82, 7.81], [5.14, 12.57, 8.65], [1.05, 16.84, 8.7], [2.42, 9.97, 9.51], [3.76, 14.26, 9.56], [1.09, 11.72, 10.36], [5.11, 16.0, 10.42], [3.74, 9.12, 11.26], [2.43, 13.41, 11.33], [5.13, 10.89, 12.04], [1.06, 15.16, 12.14], [2.38, 16.91, 12.97], [3.8, 12.55, 13.09], [1.0, 9.94, 13.81], [5.15, 14.31, 13.95], [3.72, 16.07, 14.7], [2.89, 11.08, 14.74], [4.69, 9.54, 15.28], [0.73, 13.73, 16.0], [2.58, 15.23, 16.56], [1.74, 11.7, 16.66], [0.41, 9.87, 17.42], [4.45, 14.03, 17.46], [1.63, 16.65, 18.23], [3.12, 12.37, 18.41], [4.37, 10.6, 19.22], [0.27, 15.02, 19.24], [3.0, 8.88, 20.02], [1.67, 13.28, 20.04], [0.34, 11.52, 20.91], [4.36, 15.84, 20.91], [1.68, 9.8, 21.76], [3.02, 14.12, 21.77], [4.4, 12.4, 22.59], [0.31, 16.74, 22.63], [3.04, 10.7, 23.48], [1.65, 15.0, 23.48], [0.3, 13.27, 24.32], [4.4, 9.0, 24.36], [3.01, 15.89, 25.18], [1.68, 11.58, 25.21], [4.36, 14.16, 26.0], [0.32, 9.87, 26.06], [1.66, 16.73, 26.92], [3.01, 12.49, 26.96], [0.25, 14.98, 27.71], [4.42, 10.81, 27.77], [3.09, 9.07, 28.53], [1.62, 13.33, 28.72], [-2.3, 10.67, 15.55]], "top_of_the_easiest_route_A": [[4.72, 3.43, 0.38], [2.91, 1.88, 0.91], [3.71, 5.47, 0.99], [5.14, 7.25, 1.69], [1.07, 3.03, 1.89], [4.37, 7.33, 29.38], [0.31, 2.94, 29.58], [1.74, 1.17, 30.28], [2.53, 6.18, 30.36], [0.73, 7.73, 30.89], [4.72, 12.04, 0.38], [2.91, 10.48, 0.91], [3.71, 14.08, 0.99], [5.14, 15.86, 1.69], [1.07, 11.63, 1.89], [4.37, 15.94, 29.38], [0.31, 11.55, 29.58], [1.74, 9.77, 30.28], [2.53, 14.79, 30.36], [0.73, 16.34, 30.89], [3.83, 0.42, 2.56], [2.35, 4.78, 2.74], [1.02, 6.52, 3.51], [5.19, 2.08, 3.57], [2.43, 8.21, 4.32], [3.79, 3.84, 4.36], [5.13, 5.59, 5.21], [1.1, 1.27, 5.28], [3.77, 7.31, 6.07], [2.44, 3.01, 6.11], [1.06, 4.73, 6.94], [5.12, 0.38, 6.94], [2.42, 6.44, 7.81], [3.8, 2.13, 7.81], [5.15, 3.87, 8.67], [1.03, 8.14, 8.64], [2.43, 1.26, 9.52], [3.75, 5.54, 9.57], [1.08, 2.97, 10.4], [5.12, 7.27, 10.39], [3.86, 0.48, 11.21], [2.42, 4.66, 11.37], [5.21, 2.24, 12.05], [1.01, 6.38, 12.13], [2.33, 8.12, 12.88], [3.93, 3.94, 13.09], [5.19, 5.77, 13.94], [3.71, 7.5, 14.64], [3.31, 2.58, 14.93], [4.86, 0.85, 15.33], [0.76, 5.22, 16.02], [2.54, 6.79, 16.54], [1.77, 3.18, 16.61], [0.32, 1.4, 17.27], [4.36, 5.64, 17.54], [1.66, 8.2, 18.24], [3.1, 3.87, 18.39], [4.41, 2.12, 19.17], [0.27, 6.55, 19.22], [3.0, 0.42, 19.96], [1.66, 4.79, 20.02], [0.32, 3.03, 20.85], [4.37, 7.35, 20.95], [1.67, 1.31, 21.72], [3.02, 5.61, 21.76], [4.39, 3.88, 22.58], [0.3, 8.23, 22.61], [3.04, 2.17, 23.46], [1.64, 6.48, 23.46], [0.29, 4.73, 24.3], [4.39, 0.47, 24.34], [3.0, 7.34, 25.16], [1.68, 3.03, 25.2], [4.35, 5.6, 25.98], [0.32, 1.31, 26.06], [1.66, 8.16, 26.91], [3.01, 3.92, 26.96], [0.26, 6.39, 27.7], [4.42, 2.22, 27.76], [3.1, 0.48, 28.53], [1.62, 4.73, 28.72], [3.82, 9.03, 2.56], [2.35, 13.38, 2.74], [1.02, 15.12, 3.5], [5.19, 10.69, 3.57], [2.43, 16.82, 4.31], [3.78, 12.45, 4.36], [5.12, 14.2, 5.22], [1.09, 9.88, 5.28], [3.75, 15.91, 6.06], [2.44, 11.62, 6.11], [1.05, 13.34, 6.93], [5.16, 9.0, 6.96], [2.42, 15.04, 7.82], [3.81, 10.75, 7.8], [5.16, 12.48, 8.69], [1.05, 16.75, 8.69], [2.37, 9.88, 9.44], [3.78, 14.19, 9.57], [1.13, 11.66, 10.35], [5.16, 15.9, 10.39], [3.65, 8.96, 11.13], [2.48, 13.33, 11.36], [4.96, 10.7, 11.91], [1.06, 15.08, 12.12], [2.46, 16.8, 12.86], [3.87, 12.46, 13.19], [1.07, 9.88, 13.72], [5.14, 14.3, 13.97], [3.74, 16.1, 14.67], [2.76, 11.11, 14.79], [4.54, 9.61, 15.25], [0.71, 13.88, 16.05], [2.55, 15.39, 16.56], [1.66, 11.84, 16.68], [0.36, 9.98, 17.41], [4.39, 14.22, 17.53], [1.61, 16.84, 18.19], [3.11, 12.48, 18.38], [4.45, 10.73, 19.12], [0.27, 15.17, 19.22], [3.05, 9.03, 19.98], [1.67, 13.4, 20.01], [0.33, 11.64, 20.86], [4.35, 15.96, 20.93], [1.69, 9.92, 21.71], [3.01, 14.22, 21.76], [4.39, 12.49, 22.57], [0.3, 16.83, 22.63], [3.03, 10.78, 23.46], [1.64, 15.08, 23.47], [0.3, 13.34, 24.31], [4.39, 9.07, 24.35], [3.01, 15.95, 25.16], [1.68, 11.64, 25.2], [4.35, 14.2, 25.98], [0.32, 9.92, 26.06], [1.66, 16.77, 26.91], [3.01, 12.53, 26.96], [0.26, 15.0, 27.7], [4.42, 10.83, 27.76], [3.1, 9.09, 28.53], [1.62, 13.34, 28.71], [1.65, 1.53, 13.8], [-0.13, 2.11, 13.8]]}, "notes_on_the_results": {"doubts": ["For B as an interstitial, or on a site beside an interstitial Si atom, in the perfect crystal: in r²SCAN, HSE06, DD-PBE0 and PBEsol, its lowest form has a filled level above the crystal's conduction edge, so the defect's own charge there may not be the cell's.", "For B as an interstitial, or on a site beside an interstitial Si atom, in the perfect crystal: in DD-PBE0, the program doubts its electronic state at its lowest form."]}, "run_times": ["search for forms and paths on the learned potential PET-MAD (145 atoms): 4,097 s on 16 vCPUs (Intel Xeon).", "r²SCAN relaxations of forms, paths and saddles in the DFT code, 19 runs (145 atoms): 34 to 252 s each on one H100.", "search for forms and paths on the learned potential PET-MAD, 22 runs (145 to 217 atoms): 3 to 11,876 s each on 8 vCPUs (AMD EPYC, Intel Xeon).", "force constants on the learned potential PET-MAD, from which DFT's optimiser starts, 6 runs (145 atoms): 34 to 206 s each on 8 vCPUs (AMD EPYC, Intel Xeon).", "r²SCAN single point, with a search for lower electronic states, in the DFT code, 17 runs (144 to 217 atoms): 189 to 1,197 s each on 8 vCPUs (AMD EPYC, AMD EPYC 9755).", "HSE06 stresses of the perfect crystal, for its lattice, in the DFT code (2 atoms): 7 s on 16 vCPUs (AMD EPYC).", "HSE06 single point, with a search for lower electronic states, in the DFT code, 7 runs (144 to 216 atoms): 21 to 47 s each on one H100.", "r²SCAN electronic permittivity of the perfect crystal (2 atoms): 3 s on 16 vCPUs (AMD EPYC).", "DD-PBE0 stresses of the perfect crystal, for its lattice, in the DFT code (2 atoms): 12 s on 16 vCPUs (AMD EPYC).", "DD-PBE0 single point, with a search for lower electronic states, in the DFT code, 5 runs (145 atoms): 22 to 47 s each on one H100.", "PBEsol stresses of the perfect crystal, for its lattice, in the DFT code (2 atoms): 3 s on 16 vCPUs (AMD EPYC).", "PBEsol single point, with a search for lower electronic states, in the DFT code, 8 runs (144 to 217 atoms): 134 to 428 s each on 8 vCPUs (AMD EPYC, AMD EPYC 9755, Intel Xeon).", "DD-PBE0 single point, with a search for lower electronic states, in the DFT code, 4 runs (144 to 217 atoms): 19 to 37 s each on one H200.", "r²SCAN band edges of the perfect crystal (2 atoms): 3 s on 16 vCPUs (AMD EPYC).", "HSE06 band edges of the perfect crystal (2 atoms): 5 s on 16 vCPUs (AMD EPYC).", "DD-PBE0 band edges of the perfect crystal (2 atoms): 5 s on 16 vCPUs (AMD EPYC).", "PBEsol band edges of the perfect crystal (2 atoms): 3 s on 16 vCPUs (AMD EPYC).", "r²SCAN relaxations of forms, paths and saddles in the DFT code, 13 runs (217 atoms): 221 to 12,190 s each on 8 vCPUs (AMD EPYC, Intel Xeon).", "r²SCAN single point, with a search for lower electronic states, in the DFT code, in which at least one calculation stopped for want of memory (217 atoms): 717 s on 8 vCPUs (Intel Xeon).", "r²SCAN single point, with a search for lower electronic states, in the DFT code (217 atoms): 20 s on one H200.", "HSE06 single point, with a search for lower electronic states, in the DFT code, 2 runs (217 atoms): 22 to 25 s each on one H200.", "PBEsol single point, with a search for lower electronic states, in the DFT code, in which at least one calculation stopped for want of memory (217 atoms): 297 s on 8 vCPUs (AMD EPYC).", "PBEsol single point, with a search for lower electronic states, in the DFT code (217 atoms): 17 s on one H200."]}